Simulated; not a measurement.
{"series": "Reactions of V(N(CH3)2)4 in the gas: exchange at V–N(CH3)2", "what_changes": "the other molecule", "about": "These values are gathered from the members' own records, and the series may have further members that aren't given here. A pair of members is compared in the methods that have both. The methods disagree on it if two put it in opposite orders, each by more than any stated margin, and it's otherwise too close to tell if one is within that margin. Signs are counted likewise. A percentage is null where the mean size is within the margin. Agreement between methods doesn't show that they're right.", "quantities": [{"quantity": "the reaction's enthalpy at 298 K, in kJ/mol", "methods_and_checks": ["Single points in def2-TZVPD in PySCF, on ωB97X-D3(BJ) structures (or in a few cases ωB97X-V's) that the learned potential OrbMol-v2 proposed, with harmonic thermal terms. Each is one reaction of free molecules in the gas, which was listed by rule, and the pair may react faster in another way. Against measurements on small molecules, ωB97M-V missed three of our five marks. Its reaction enthalpies are off by 7 kJ/mol on average (8%) in 27 cases with no transition metal, which passed, and by 20 (24%) in 14 with one, which missed. Its 16 rates of abstraction are off threefold on average, which passed. Its 12 other rates are off twentyfold, and their changes between like cases by 106%, which missed. The worst are its only two of transition metals: Ti(NMe2)4 with NH3 is ten million times too slow, for no known reason, and Fe(CO)4 with H2, which changes spin, 20,000 times too fast. Its 20 activation energies are off by 7 kJ/mol (42%), which missed. In that order CCSD(T), which lacks that Ti case, is off by 6%, 16%, elevenfold, eightfold and 21%. Four more cases have no calculated rate. Nearly all the rates are of silanes and germanes, and none is of Mo, W, Ru, Rh or Ir, nor of an exchange between centres, a silylation, an addition to an oxo or a transfer of O."], "members": [{"member": "V(N(CH3)2)4 + Al(CH3)3 → V(N(CH3)2)3(CH3) + Al(N(CH3)2)(CH3)2", "note": "Its own record has doubts.", "ωB97M-V": 6.1, "PW6B95-D3(BJ)": 9.3, "PBE0-D3(BJ)": 11.3, "r²SCAN-D4": 12.0}, {"member": "V(N(CH3)2)4 + AlCl3 → V(N(CH3)2)3Cl + Al(N(CH3)2)Cl2", "note": "Its own record has doubts.", "ωB97M-V": -28.1, "PW6B95-D3(BJ)": -31.4, "PBE0-D3(BJ)": -29.0, "r²SCAN-D4": -29.0}, {"member": "V(N(CH3)2)4 + AlH3 → VH(N(CH3)2)3 + AlH2(N(CH3)2)", "note": "Its own record has doubts.", "ωB97M-V": -4.8, "PW6B95-D3(BJ)": -0.4, "PBE0-D3(BJ)": 1.5, "r²SCAN-D4": 2.0}, {"member": "V(N(CH3)2)4 + BH3 → VH(N(CH3)2)3 + BH2N(CH3)2", "note": "Its own record has doubts.", "ωB97M-V": -74.2, "PW6B95-D3(BJ)": -72.9, "PBE0-D3(BJ)": -71.5, "r²SCAN-D4": -66.0}, {"member": "V(N(CH3)2)4 + CH3OH → V(N(CH3)2)3(CH3O) + HN(CH3)2", "ωB97M-V": -39.1, "PW6B95-D3(BJ)": -38.5, "PBE0-D3(BJ)": -36.7, "r²SCAN-D4": -41.5}, {"member": "V(N(CH3)2)4 + HCOOH → V(N(CH3)2)3(HCOO) + HN(CH3)2", "note": "Its own record has doubts.", "ωB97M-V": -66.3, "PW6B95-D3(BJ)": -66.4, "PBE0-D3(BJ)": -57.1, "r²SCAN-D4": -66.2}, {"member": "V(N(CH3)2)4 + HCl → V(N(CH3)2)3Cl + HN(CH3)2", "note": "Its own record has doubts.", "ωB97M-V": -78.4, "PW6B95-D3(BJ)": -83.0, "PBE0-D3(BJ)": -80.9, "r²SCAN-D4": -81.2}, {"member": "V(N(CH3)2)4 + HI → V(N(CH3)2)3I + HN(CH3)2", "note": "Its own record has doubts.", "ωB97M-V": -76.0, "PW6B95-D3(BJ)": -82.7, "PBE0-D3(BJ)": -82.6, "r²SCAN-D4": -78.1}, {"member": "V(N(CH3)2)4 + N2H4 → V(N(CH3)2)3(NH2NH) + HN(CH3)2", "note": "Its own record has doubts.", "ωB97M-V": 0.9, "PW6B95-D3(BJ)": 1.4, "PBE0-D3(BJ)": 4.9, "r²SCAN-D4": 0.7}, {"member": "V(N(CH3)2)4 + Si2H6 → V(N(CH3)2)3(SiH3) + SiH3N(CH3)2", "ωB97M-V": 27.1, "PW6B95-D3(BJ)": 32.2, "PBE0-D3(BJ)": 35.6, "r²SCAN-D4": 40.8}, {"member": "V(N(CH3)2)4 + Si2H6 → VH(N(CH3)2)3 + CH3N(CH3)SiH2SiH3", "ωB97M-V": 52.5, "PW6B95-D3(BJ)": 59.3, "PBE0-D3(BJ)": 60.1, "r²SCAN-D4": 66.7}, {"member": "V(N(CH3)2)4 + SiH2Cl2 → V(N(CH3)2)3Cl + SiH2ClN(CH3)2", "note": "Its own record has doubts.", "ωB97M-V": -58.7, "PW6B95-D3(BJ)": -60.6, "PBE0-D3(BJ)": -58.7, "r²SCAN-D4": -58.5}, {"member": "V(N(CH3)2)4 + SiH4 → V(N(CH3)2)3(SiH3) + HN(CH3)2", "ωB97M-V": 80.3, "PW6B95-D3(BJ)": 77.0, "PBE0-D3(BJ)": 71.4, "r²SCAN-D4": 84.0}, {"member": "V(N(CH3)2)4 + Zn(C2H5)2 → V(N(CH3)2)3(C2H5) + Zn(N(CH3)2)(C2H5)", "ωB97M-V": 63.8, "PW6B95-D3(BJ)": 66.6, "PBE0-D3(BJ)": 66.2, "r²SCAN-D4": 67.2}], "agreement": {"margin": 4.0, "all methods": {"on_each_member's_sign": {"agree": 12, "disagree": 0, "too_close_to_tell": 2}, "on_each_pair's_order": {"agree": 85, "disagree": 0, "too_close_to_tell": 6}}, "PW6B95-D3(BJ) against ωB97M-V": {"on_each_member's_sign": {"agree": 12, "disagree": 0, "too_close_to_tell": 2}, "on_each_pair's_order": {"agree": 88, "disagree": 0, "too_close_to_tell": 3}, "mean_difference": 0.343, "mean_absolute_difference_as_percent_of_the_mean_size": 6.8, "mean_absolute_difference_in_changes_between_members_as_percent_of_their_mean_size": 7.2}, "PBE0-D3(BJ) against ωB97M-V": {"on_each_member's_sign": {"agree": 12, "disagree": 0, "too_close_to_tell": 2}, "on_each_pair's_order": {"agree": 87, "disagree": 0, "too_close_to_tell": 4}, "mean_difference": 2.1, "mean_absolute_difference_as_percent_of_the_mean_size": 10.2, "mean_absolute_difference_in_changes_between_members_as_percent_of_their_mean_size": 9.8}, "r²SCAN-D4 against ωB97M-V": {"on_each_member's_sign": {"agree": 12, "disagree": 0, "too_close_to_tell": 2}, "on_each_pair's_order": {"agree": 86, "disagree": 0, "too_close_to_tell": 5}, "mean_difference": 3.41, "mean_absolute_difference_as_percent_of_the_mean_size": 9.8, "mean_absolute_difference_in_changes_between_members_as_percent_of_their_mean_size": 10.1}}}, {"quantity": "the enthalpy of the fastest path's highest saddle over the free reactants at 298 K, in kJ/mol", "methods_and_checks": ["Single points in def2-TZVPD in PySCF, on ωB97X-D3(BJ) structures (or in a few cases ωB97X-V's) that the learned potential OrbMol-v2 proposed, with harmonic thermal terms. Each is one reaction of free molecules in the gas, which was listed by rule, and the pair may react faster in another way. Against measurements on small molecules, ωB97M-V missed three of our five marks. Its reaction enthalpies are off by 7 kJ/mol on average (8%) in 27 cases with no transition metal, which passed, and by 20 (24%) in 14 with one, which missed. Its 16 rates of abstraction are off threefold on average, which passed. Its 12 other rates are off twentyfold, and their changes between like cases by 106%, which missed. The worst are its only two of transition metals: Ti(NMe2)4 with NH3 is ten million times too slow, for no known reason, and Fe(CO)4 with H2, which changes spin, 20,000 times too fast. Its 20 activation energies are off by 7 kJ/mol (42%), which missed. In that order CCSD(T), which lacks that Ti case, is off by 6%, 16%, elevenfold, eightfold and 21%. Four more cases have no calculated rate. Nearly all the rates are of silanes and germanes, and none is of Mo, W, Ru, Rh or Ir, nor of an exchange between centres, a silylation, an addition to an oxo or a transfer of O."], "members": [{"member": "V(N(CH3)2)4 + AlH3 → VH(N(CH3)2)3 + AlH2(N(CH3)2)", "note": "Its own record has doubts.", "ωB97M-V": -18.0, "PW6B95-D3(BJ)": -21.2, "PBE0-D3(BJ)": -18.8, "r²SCAN-D4": -16.8}, {"member": "V(N(CH3)2)4 + BH3 → VH(N(CH3)2)3 + BH2N(CH3)2", "note": "Its own record has doubts.", "ωB97M-V": -7.6, "PW6B95-D3(BJ)": -9.5, "PBE0-D3(BJ)": -6.9, "r²SCAN-D4": -6.4}, {"member": "V(N(CH3)2)4 + CH3OH → V(N(CH3)2)3(CH3O) + HN(CH3)2", "ωB97M-V": 10.8, "PW6B95-D3(BJ)": 13.6, "PBE0-D3(BJ)": 11.4, "r²SCAN-D4": 1.5}, {"member": "V(N(CH3)2)4 + HCOOH → V(N(CH3)2)3(HCOO) + HN(CH3)2", "note": "Its own record has doubts.", "ωB97M-V": -33.6, "PW6B95-D3(BJ)": -32.0, "PBE0-D3(BJ)": -34.7, "r²SCAN-D4": -42.6}, {"member": "V(N(CH3)2)4 + HCl → V(N(CH3)2)3Cl + HN(CH3)2", "note": "Its own record has doubts.", "ωB97M-V": -6.2, "PW6B95-D3(BJ)": -7.9, "PBE0-D3(BJ)": -6.2, "r²SCAN-D4": -5.9}, {"member": "V(N(CH3)2)4 + N2H4 → V(N(CH3)2)3(NH2NH) + HN(CH3)2", "note": "Its own record has doubts.", "ωB97M-V": 57.9, "PW6B95-D3(BJ)": 60.3, "PBE0-D3(BJ)": 55.1, "r²SCAN-D4": 49.0}, {"member": "V(N(CH3)2)4 + Si2H6 → V(N(CH3)2)3(SiH3) + SiH3N(CH3)2", "ωB97M-V": 97.0, "PW6B95-D3(BJ)": 75.9, "PBE0-D3(BJ)": 90.1, "r²SCAN-D4": 94.6}, {"member": "V(N(CH3)2)4 + Si2H6 → VH(N(CH3)2)3 + CH3N(CH3)SiH2SiH3", "ωB97M-V": 43.4, "PW6B95-D3(BJ)": 36.7, "PBE0-D3(BJ)": 38.3, "r²SCAN-D4": 41.8}, {"member": "V(N(CH3)2)4 + SiH2Cl2 → V(N(CH3)2)3Cl + SiH2ClN(CH3)2", "note": "Its own record has doubts.", "ωB97M-V": 19.2, "PW6B95-D3(BJ)": 12.4, "PBE0-D3(BJ)": 20.7, "r²SCAN-D4": 25.3}, {"member": "V(N(CH3)2)4 + SiH4 → V(N(CH3)2)3(SiH3) + HN(CH3)2", "ωB97M-V": 135.5, "PW6B95-D3(BJ)": 133.1, "PBE0-D3(BJ)": 115.4, "r²SCAN-D4": 123.8}], "agreement": {"margin": 4.0, "all methods": {"on_each_member's_sign": {"agree": 9, "disagree": 0, "too_close_to_tell": 1}, "on_each_pair's_order": {"agree": 43, "disagree": 0, "too_close_to_tell": 2}}, "PW6B95-D3(BJ) against ωB97M-V": {"on_each_member's_sign": {"agree": 10, "disagree": 0}, "on_each_pair's_order": {"agree": 43, "disagree": 0, "too_close_to_tell": 2}, "mean_difference": -3.7, "mean_absolute_difference_as_percent_of_the_mean_size": 11.8, "mean_absolute_difference_in_changes_between_members_as_percent_of_their_mean_size": 11.6}, "PBE0-D3(BJ) against ωB97M-V": {"on_each_member's_sign": {"agree": 10, "disagree": 0}, "on_each_pair's_order": {"agree": 44, "disagree": 0, "too_close_to_tell": 1}, "mean_difference": -3.4, "mean_absolute_difference_as_percent_of_the_mean_size": 9.2, "mean_absolute_difference_in_changes_between_members_as_percent_of_their_mean_size": 10.1}, "r²SCAN-D4 against ωB97M-V": {"on_each_member's_sign": {"agree": 9, "disagree": 0, "too_close_to_tell": 1}, "on_each_pair's_order": {"agree": 44, "disagree": 0, "too_close_to_tell": 1}, "mean_difference": -3.41, "mean_absolute_difference_as_percent_of_the_mean_size": 12.0, "mean_absolute_difference_in_changes_between_members_as_percent_of_their_mean_size": 11.1}}}]}